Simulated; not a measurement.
{"material": "Pnnm CuSe₂(010) on R-3 CaPtF₆(01-12)", "family": "metals on semiconductors and insulators", "design": {"substrate": "CaPtF6", "film": "CuSe2", "fit": 1}, "method": "One abrupt interface between two stoichiometric slabs in vacuum, at 0 K, with the film strained to the substrate. Indices are on the axes of each space group's standard setting. Each crystal was relaxed beforehand in r²SCAN+rVV10 in VASP. The learned potential PET-MAD ranked its faces and endings, and with D3 chose the arrangement, and but for magnetic metals and some other magnets set the film's thinning and inner displacements and each slab's far face, which DFT holds as they are. r²SCAN+rVV10 in our DFT code (PAW, 480 eV, dipole correction) relaxed up to 6 Å on each side of the interface, and the same atoms of each slab alone, for up to three pairs of endings. The values are those of the pair with the highest work of separation less the cost of its two cuts, which is the potential's less what the bare slabs gain in DFT. Band edges are those of the unstrained bulk crystals in HSE06, plus any spin–orbit shift from r²SCAN in VASP, lined up by the atoms' potentials in each slab's middle, and followed to the interface along any field there.", "check_against_measurements": {"summary": "The barriers were compared with published measurements on 249 pairs, whatever face was measured and with a pair's two barriers related by its measured gap, and were 0.45 eV off for electrons and 0.53 for holes (root mean square), with the largest misses on wide gaps. Their differences between two substrates under one metal beat predicting none, though for electrons only narrowly without the gaps of over 5 eV, but those between two metals on one substrate didn't: they were 0.44 eV off against 0.38, though 70% of those measured at 0.2 eV or more had the right sign. The works were compared with those of 62 pairs, mostly from liquid drops on ceramics or glass and then raised by 28% (the median by which the solid metals' calculated surface energies exceed their liquids' measured surface tensions), and were 0.76 J/m² too high on average, most of all on nitrides, SiC and diamond, and their differences were worse than predicting none (1.04 against 0.54 J/m²). The dipole is unchecked. Where two metals' barriers were calculated to differ by 0.65 eV or more, the measured difference was typically a third of that, so a ranking of metals is the calculation's, and may not hold in real contacts. The 25 electron barriers that were calculated at 0.6 eV or less, with 1.5 eV or more for holes, were 0.5 eV too low on average. About a fifth of the library was added after this comparison: most of its magnets, ordered alloys and semimetals, every crystal of over 24 atoms, and those with Pr, Nd or a noble gas. Eleven electron barriers with those metals, seven of them Cr's, were then 0.77 eV off, or 0.43 without Cr on BN, which was 2.2 eV too low. Three more were stopped unfinished.", "properties": {"electron barrier": {"bar": "missed, with an error in a change of substrate of 0.63 eV, against a bar of 0.40 and 1.31 for predicting no change", "least_change_taken_as_resolved": "0.65 eV"}, "hole barrier": {"bar": "missed, with an error in a change of substrate of 0.80 eV, against a bar of 0.40 and 1.71 for predicting no change", "least_change_taken_as_resolved": "0.8 eV"}}, "failed": {"a barrier's change between two metals on one substrate": "an error of 0.44 eV, against a bar of 0.40 and 0.38 for predicting no change", "work of separation": "an error in a change of 1.04 J/m², against a bar of 0.45 and 0.54 for predicting no change"}}, "known_limit": "Against measurements of liquid metals on crystals with a gap, this method's works of separation did worse than predicting no change. They are those of ideal, clean faces, and can be many times the measured ones, above all on diamond, SiC and nitrides. Our DFT code often warns that a k-mesh, which is shifted off Γ, lacks the crystal's symmetry. For 107 bulk crystals with that warning, the HSE06 gaps were within 0.1 eV of VASP's. Its effect on the slabs is untested.", "warnings": ["Nothing tests whether the two crystals would react, or whether this interface could be grown. Other faces, endings or oxygen contents can give very different values."], "caution": "Some of these results are doubtful; see the notes after them.", "substrate": {"formula": "CaPtF6", "space_group": "R-3", "lattice_lengths_A": [5.068, 5.068, 14.946], "face": "(01-12)", "cells_in_the_ending": 1, "outer_planes_before_relaxing": "F, F₂ at 1.1 Å, CaPt at 1.7 Å, F₂ at 2.4 Å", "hse06_gap_eV": 4.65, "r2scan_rvv10_gap_without_spin_orbit_coupling_eV": 3.16, "spin_orbit_coupling_included": true, "bare_ionisation_energy_eV": 8.85, "bare_electron_affinity_eV": 4.2}, "film": {"formula": "CuSe2", "space_group": "Pnnm", "lattice_lengths_A": [5.006, 6.195, 3.737], "face": "(010)", "cells_in_the_ending": 1, "outer_planes_before_relaxing": "Se, Cu at 0.7 Å, Se at 1.4 Å", "note": "The lattice lengths are the unstrained crystal's, and the bare levels the strained film's.", "bare_work_function_eV": 5.25}, "fit": "3 cells of CuSe₂(010) on 2 of CaPtF₆(01-12), with [100] along [2-1-10], in 58.6 Å² and 116 atoms; the film is strained by +3.1% and +1.2% in the plane and −2.4% along its normal", "values": {"electron_barrier_eV": 0.77, "hole_barrier_eV": 3.88, "work_of_separation_J_per_m2": 0.27, "shortest_distance_across_A": 2.2, "interface_dipole_eV": 0.28}, "standard_errors": {}, "definitions": {"electron_barrier_eV": "The substrate's conduction edge less the Fermi level.", "hole_barrier_eV": "The Fermi level less the substrate's valence edge.", "work_of_separation_J_per_m2": "The energy to part the interface into two relaxed slabs, with the film still strained.", "shortest_distance_across_A": "The shortest distance between an atom of the substrate and one of the film.", "interface_dipole_eV": "How far joining raises the film's levels against the substrate's, from where a common vacuum level puts them."}, "search": ["the learned potential PET-MAD, with D3's dispersion, relaxed 32 placings, and has a work of separation of 0.58 J/m² for this one", "CaPtF₆ ends, before relaxing and in one cell of its face, in F, F₂ at 1.1 Å, CaPt at 1.7 Å, F₂ at 2.4 Å", "CuSe₂ ends, before relaxing and in one cell of its face, in Se, Cu at 0.7 Å, Se at 1.4 Å"], "other_endings": [], "bonding": "shortest distance across 2.20 Å (Cu–F, the film's atom first); contacts within 1.17 times their covalent radii and 0.7 Å of both atoms' shortest: Cu–F 1.7 per nm² at 2.20 Å", "structure": {"cell_A": [[5.068, 0.0, 0.0], [0.0, 11.555, 0.0], [0.0, 0.0, 44.8]], "symbols": "F F F Ca Pt F F F F F F Ca Pt F F F F F F Ca Pt F F F F F F Ca Pt F F F F F F Ca Pt F F F F F F Ca Pt F F F F F F Ca Pt F F F F F F Ca Pt F F F F F F Ca Pt F F F F F F Ca Pt F F F Se Cu Se Se Cu Se Se Cu Se Se Cu Se Se Cu Se Se Cu Se Se Cu Se Se Cu Se Se Cu Se Se Cu Se Se Cu Se Se Cu Se", "substrate_atoms": 80, "positions_from_the_learned_potential_A": [[3.46, 0.22, 7.09], [1.07, 0.81, 8.16], [1.88, 3.91, 8.11], [0.14, 2.68, 8.88], [2.62, 5.6, 8.75], [3.35, 1.51, 9.4], [4.18, 4.61, 9.34], [1.78, 5.18, 10.49], [0.89, 2.33, 10.92], [3.52, 2.97, 11.95], [4.36, 0.3, 11.99], [2.53, 4.89, 12.62], [0.0, 2.0, 12.62], [0.71, 3.7, 13.23], [1.56, 1.04, 13.27], [4.21, 1.67, 14.33], [3.39, 4.55, 14.68], [0.97, 5.18, 15.74], [1.83, 2.52, 15.78], [0.0, 1.33, 16.4], [2.53, 4.22, 16.4], [3.24, 0.15, 17.02], [4.1, 3.27, 17.06], [1.68, 3.89, 18.12], [0.86, 1.0, 18.47], [3.5, 1.62, 19.52], [4.36, 4.74, 19.57], [2.53, 3.55, 20.15], [5.05, 0.67, 20.18], [0.74, 2.34, 20.87], [1.47, 5.44, 21.02], [4.13, 0.36, 21.88], [3.45, 3.17, 22.21], [1.57, 3.97, 23.94], [2.41, 1.24, 23.9], [0.59, 0.06, 23.46], [3.23, 2.99, 24.14], [4.05, 4.74, 24.44], [4.88, 1.98, 24.36], [3.01, 2.9, 26.09], [3.46, 6.0, 7.09], [1.07, 6.59, 8.16], [1.88, 9.69, 8.11], [0.14, 8.46, 8.88], [2.62, 11.38, 8.75], [3.35, 7.29, 9.4], [4.18, 10.38, 9.34], [1.78, 10.96, 10.49], [0.89, 8.1, 10.92], [3.52, 8.74, 11.95], [4.36, 6.08, 11.99], [2.53, 10.67, 12.62], [0.0, 7.78, 12.62], [0.71, 9.48, 13.23], [1.56, 6.82, 13.27], [4.21, 7.44, 14.33], [3.39, 10.33, 14.68], [0.97, 10.95, 15.74], [1.83, 8.29, 15.78], [0.0, 7.11, 16.4], [2.53, 10.0, 16.4], [3.24, 5.93, 17.02], [4.1, 9.04, 17.06], [1.68, 9.67, 18.12], [0.86, 6.78, 18.47], [3.5, 7.4, 19.52], [4.36, 10.52, 19.57], [2.53, 9.34, 20.17], [5.05, 6.44, 20.17], [0.75, 8.1, 20.87], [1.46, 11.23, 21.05], [4.11, 6.1, 21.84], [3.59, 9.16, 22.23], [1.64, 9.73, 23.92], [2.46, 7.04, 23.63], [0.64, 5.86, 23.37], [3.29, 8.72, 24.12], [4.13, 10.42, 24.65], [4.94, 7.71, 24.35], [2.99, 8.25, 25.99], [2.79, 11.16, 37.71], [1.44, 1.53, 36.82], [4.81, 11.16, 36.48], [2.4, 1.53, 34.59], [3.97, 11.16, 33.99], [0.47, 1.52, 33.26], [3.01, 11.15, 31.69], [1.41, 1.54, 30.92], [4.92, 11.16, 30.36], [2.28, 1.41, 28.56], [3.97, 11.14, 28.12], [0.38, 1.36, 27.21], [2.79, 3.45, 37.71], [1.44, 5.38, 36.82], [4.81, 3.45, 36.48], [2.4, 5.38, 34.59], [3.97, 3.46, 33.99], [0.47, 5.38, 33.26], [2.99, 3.47, 31.56], [1.4, 5.38, 30.84], [4.87, 3.46, 30.17], [2.28, 5.44, 28.39], [4.04, 3.46, 27.85], [0.35, 5.45, 27.07], [2.79, 7.31, 37.71], [1.44, 9.23, 36.82], [4.81, 7.3, 36.48], [2.4, 9.23, 34.59], [3.97, 7.31, 33.99], [0.47, 9.23, 33.26], [3.0, 7.28, 31.61], [1.41, 9.22, 30.94], [4.89, 7.3, 30.22], [2.26, 9.28, 28.58], [3.96, 7.34, 27.9], [0.35, 9.33, 27.24]], "relaxed_positions_A": [[3.46, 0.22, 7.09], [1.07, 0.81, 8.16], [1.88, 3.91, 8.11], [0.14, 2.68, 8.88], [2.62, 5.6, 8.75], [3.35, 1.51, 9.4], [4.18, 4.61, 9.34], [1.78, 5.18, 10.49], [0.89, 2.33, 10.92], [3.52, 2.97, 11.95], [4.36, 0.3, 11.99], [2.53, 4.89, 12.62], [0.0, 2.0, 12.62], [0.71, 3.7, 13.23], [1.56, 1.04, 13.27], [4.21, 1.67, 14.33], [3.39, 4.55, 14.68], [0.97, 5.18, 15.74], [1.83, 2.52, 15.78], [0.0, 1.33, 16.4], [2.53, 4.22, 16.4], [3.24, 0.15, 17.02], [4.1, 3.27, 17.06], [1.68, 3.89, 18.12], [0.86, 1.0, 18.47], [3.5, 1.62, 19.52], [4.36, 4.74, 19.57], [2.54, 3.55, 20.18], [5.07, 0.66, 20.19], [0.76, 2.33, 20.86], [1.51, 5.42, 21.04], [4.18, 0.36, 21.89], [3.49, 3.14, 22.15], [1.53, 3.89, 23.81], [2.44, 1.2, 23.85], [0.57, 0.06, 23.55], [3.21, 2.97, 24.09], [3.96, 4.73, 24.37], [4.87, 2.01, 24.33], [2.97, 2.89, 26.02], [3.46, 6.0, 7.09], [1.07, 6.59, 8.16], [1.88, 9.69, 8.11], [0.14, 8.46, 8.88], [2.62, 11.38, 8.75], [3.35, 7.29, 9.4], [4.18, 10.38, 9.34], [1.78, 10.96, 10.49], [0.89, 8.1, 10.92], [3.52, 8.74, 11.95], [4.36, 6.08, 11.99], [2.53, 10.67, 12.62], [0.0, 7.78, 12.62], [0.71, 9.48, 13.23], [1.56, 6.82, 13.27], [4.21, 7.44, 14.33], [3.39, 10.33, 14.68], [0.97, 10.95, 15.74], [1.83, 8.29, 15.78], [0.0, 7.11, 16.4], [2.53, 10.0, 16.4], [3.24, 5.93, 17.02], [4.1, 9.04, 17.06], [1.68, 9.67, 18.12], [0.86, 6.78, 18.47], [3.5, 7.4, 19.52], [4.36, 10.52, 19.57], [2.56, 9.33, 20.21], [5.08, 6.43, 20.19], [0.78, 8.1, 20.87], [1.49, 11.2, 21.06], [4.2, 6.09, 21.88], [3.64, 9.2, 22.19], [1.62, 9.71, 23.83], [2.46, 7.06, 23.5], [0.64, 5.85, 23.52], [3.27, 8.72, 24.07], [4.06, 10.41, 24.64], [4.92, 7.75, 24.3], [2.93, 8.2, 25.89], [2.79, 11.16, 37.72], [1.44, 1.52, 36.83], [4.81, 11.15, 36.49], [2.4, 1.53, 34.59], [3.97, 11.16, 33.99], [0.48, 1.52, 33.26], [3.02, 11.15, 31.69], [1.41, 1.53, 30.94], [4.92, 11.16, 30.35], [2.27, 1.44, 28.56], [3.94, 11.14, 28.12], [0.35, 1.4, 27.23], [2.79, 3.45, 37.72], [1.44, 5.38, 36.83], [4.81, 3.45, 36.49], [2.4, 5.38, 34.59], [3.97, 3.45, 33.99], [0.48, 5.37, 33.26], [3.0, 3.47, 31.58], [1.4, 5.38, 30.87], [4.87, 3.46, 30.19], [2.29, 5.41, 28.39], [3.98, 3.45, 27.89], [0.34, 5.43, 27.07], [2.79, 7.3, 37.72], [1.44, 9.23, 36.83], [4.81, 7.3, 36.49], [2.4, 9.23, 34.59], [3.97, 7.31, 33.99], [0.48, 9.23, 33.26], [3.01, 7.28, 31.61], [1.42, 9.22, 30.95], [4.89, 7.29, 30.24], [2.25, 9.26, 28.57], [3.94, 7.31, 27.94], [0.31, 9.29, 27.27]], "largest_force_eV_per_A": 0.047}, "notes_on_the_results": {"warnings": ["The joined cell has rearranged, moving an atom of F in CaPtF₆ by 1.4 Å, and another search could end elsewhere.", "Alone, the slab of CaPtF₆ has rearranged, moving an atom of F by 1.5 Å. Its bare levels are that slab's, and the work is measured against it."]}, "run_times": ["structure search with the learned potential PET-MAD and D3 (116 atoms): 457 s on 16 vCPUs (AMD EPYC).", "r²SCAN+rVV10 potentials and edges of a bulk crystal in our DFT code (8 atoms): 10 s on 16 vCPUs (Intel Xeon).", "HSE06 band edges of a bulk crystal in our DFT code (8 atoms): 7 s on 16 vCPUs (AMD EPYC).", "r²SCAN+rVV10 relaxation of a slab in our DFT code, 3 runs (36 to 116 atoms): 30 to 330 s each on 16 vCPUs (AMD EPYC).", "r²SCAN+rVV10 single point of a slab in our DFT code, 3 runs (36 to 116 atoms): 60 to 315 s each on 16 vCPUs (AMD EPYC, Intel Xeon)."]}